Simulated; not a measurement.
{"series": "Pairs of La on a site of Zr with a defect on a site of Zr in polar Hf0.5Zr0.5O2 with its cations ordered, at the charge -2", "what_changes": "the partner", "about": "These values are gathered from the members' own records, and the series may have further members that aren't given here. A pair of members is compared in the methods that have both. The methods disagree on it if two put it in opposite orders, each by more than any stated margin, and it's otherwise too close to tell if one is within that margin. Signs are counted likewise. A percentage is null where the mean size is within the margin. Agreement between methods doesn't show that they're right.", "quantities": [{"quantity": "the relaxation volume with the Fermi level tied to the valence band's edge, in Å³", "methods_and_checks": ["Plane-wave PAW DFT, from supercells' stresses, with each method on its own lattice. Against measurements, and as a share of their mean size, HSE06 missed the volumes of 12 dopants in Si, Ge, GaAs and diamond by 20% on average, the pressure shifts of 16 levels in Si, Ge, GaAs and InP by 19%, and the traceless dipoles of 6 defects in Si and diamond by 26%, with every clear sign right. Most of those levels' shifts are largely the band's own. No other host was checked, and so no oxide or nitride."], "members": [{"member": "Al on a site of Zr", "HSE06": 9.4, "DD-r²SCAN": 9.1, "r²SCAN": 9.0}, {"member": "Y on a site of Zr", "note": "In the search this pair lay above its separated parts at every Fermi level, so it isn't bound, and would last only while they can't move.", "HSE06": 21.4, "DD-r²SCAN": 21.4, "r²SCAN": 21.3}], "agreement": {"margin": 0.7, "all methods": {"on_each_member's_sign": {"agree": 2, "disagree": 0}, "on_each_pair's_order": {"agree": 1, "disagree": 0}}, "DD-r²SCAN against HSE06": {"on_each_member's_sign": {"agree": 2, "disagree": 0}, "on_each_pair's_order": {"agree": 1, "disagree": 0}, "mean_difference": -0.15, "mean_absolute_difference_as_percent_of_the_mean_size": 1.0, "mean_absolute_difference_in_changes_between_members_as_percent_of_their_mean_size": 2.5}, "r²SCAN against HSE06": {"on_each_member's_sign": {"agree": 2, "disagree": 0}, "on_each_pair's_order": {"agree": 1, "disagree": 0}, "mean_difference": -0.25, "mean_absolute_difference_as_percent_of_the_mean_size": 1.6, "mean_absolute_difference_in_changes_between_members_as_percent_of_their_mean_size": 2.5}}}]}